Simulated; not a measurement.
{"reaction": "Si2H6 + SiH2 → Si3H8", "what": "Insertion in the gas: SiH2 inserts into the Si–H bond.", "about": "One reaction of two uncharged molecules in the gas. The first is a precursor for atomic layer or chemical vapour deposition, a fragment of one or the product of its earlier exchanges, and the other a co-reactant, etchant, by-product or radical that it may meet. Such reactions run where doses overlap, and are only analogues of those on a surface. The reaction was listed by rule, so the same pair may react faster in another way, and its molecules may never have been made. Each is taken as a monomer, though some, such as BH3 and many of Al's, dimerise. Formulas show which atoms are joined, and no multiple bonds.", "method": {"program": "PySCF 2.15.1, in Gaussian basis sets with density fitting. Elements beyond Kr have scalar-relativistic core potentials, and lighter ones no relativity.", "search": "The learned potential OrbMol-v2 searched each molecule's shapes, conformers and spins. It sought the path from random guesses with the bonds half made, and by drawing the free molecules together, and followed each saddle down on both sides. Isomers of one complex are taken to interconvert freely.", "structures": "The lowest few forms of each molecule and the lowest path's saddles were relaxed in ωB97X-D3(BJ), in def2-TZVP with def2-SVP on C and H. So were that path's intermediates, and the reactants' complex and the deepest one where the potential binds them by over 34 kJ/mol, in one whole spin. That functional also gave the harmonic vibrations (by finite differences), the dipoles, the Mayer bond orders and the Hirshfeld charges, whose free atoms are spherical, spin-restricted Hartree–Fock ones.", "energies": "Single points on those structures in def2-TZVPD, with no counterpoise correction. ωB97M-V is the main method, and each molecule has the spin that is lowest in it. Open shells are unrestricted, and so is a singlet saddle, pair's complex or molecule with a partly filled d shell, where ωB97X-D3(BJ) finds that lower. Those states were tested for stability only in that functional, from which the others start. The d⁰ molecules of Cr, Ru and Os were tested too, unless a doubt says otherwise, but are taken as open shells only where all four functionals prefer that by 8 kJ/mol or more, since exact exchange favours it. Other singlet molecules are restricted and untested. r²SCAN has no exact exchange, and usually puts barriers too low. Spin–orbit coupling is left out, but for the levels of free O, OH and halogen atoms, which are from separate first-order PBE0 runs in our DFT code.", "CCSD(T)": "On restricted Hartree–Fock orbitals with a frozen core, in def2-TZVPP, plus MP2's change on going to def2-QZVPP. It isn't extrapolated to a complete basis. Transition metals' outer s and p shells, and the d shells of Ga to Br and In to I, are correlated in these valence bases with no counterpoise correction, which overbinds their saddles and complexes (by up to 26 kJ/mol, or 39%, in a few tests in MP2).", "thermal_terms": "Ideal gases at 1 bar, of rigid rotors with unscaled harmonic vibrations, each in one conformer. The entropy of modes under about 100 cm⁻¹ is damped by Grimme's formula. All the methods share these terms."}, "known_errors": ["Against measurements on small molecules, ωB97M-V missed three of our five marks. Its reaction enthalpies are off by 7 kJ/mol on average (8%) in 27 cases with no transition metal, which passed, and by 20 (24%) in 14 with one, which missed. Its 16 rates of abstraction are off threefold on average, which passed. Its 12 other rates are off twentyfold, and their changes between like cases by 106%, which missed. The worst are its only two of transition metals: Ti(NMe2)4 with NH3 is ten million times too slow, for no known reason, and Fe(CO)4 with H2, which changes spin, 20,000 times too fast. Its 20 activation energies are off by 7 kJ/mol (42%), which missed. In that order CCSD(T), which lacks that Ti case, is off by 6%, 16%, elevenfold, eightfold and 21%. Four more cases have no calculated rate. Nearly all the rates are of silanes and germanes, and none is of Mo, W, Ru, Rh or Ir, nor of an exchange between centres, a silylation, an addition to an oxo or a transfer of O.", "In 47 random cases with a rate, most of them small, a separate search from other random starts gave one over ten times higher in 1 (2%), by 300,000 times, and over ten times lower in 2.", "DFT refines only the potential's lowest saddle for a stage, unless that fails. "], "molecules": {"Si2H6": {"spin": "singlet", "reacting_bonds": ["Si–H 1.49 Å, order 0.95"], "charges_e": ["Si +0.20"], "dipole_D": 0.0, "symmetry_number": 6}, "SiH2": {"spin": "singlet", "dipole_D": 0.27, "symmetry_number": 2}, "Si3H8": {"spin": "singlet", "reacting_bonds": ["Si–Si 2.33 Å, order 0.94", "Si–H 1.49 Å, order 0.95"], "charges_e": ["Si +0.12", "Si +0.20"], "dipole_D": 0.11, "symmetry_number": 2}}, "the_parted_bond_in_the_product": "Si–H 3.16 Å, order 0.00", "reaction_enthalpy_at_298_K_kJ_mol": {"ωB97M-V": -223.5, "PW6B95-D3(BJ)": -238.3, "PBE0-D3(BJ)": -253.0, "r²SCAN-D4": -256.5, "CCSD(T)": -228.9, "range": "33.0 kJ/mol, 14% of their mean size", "signs": "agree"}, "of_which_zero_point_kJ_mol": 15.1, "reaction_entropy_at_298_K_J_mol_K": -139.1, "ωB97M-V_reaction_free_energy_at_1_bar_kJ_mol": {"100 °C": -171.1, "200 °C": -156.5, "300 °C": -142.0, "400 °C": -127.5}, "paths": [{"whole_spin": "singlet", "tries": 240, "path": "The lowest found, which DFT didn't confirm whole, so it has no rate. A lower one may exist.", "stages": [{"no_saddle_in_DFT": "The potential has one between the reactants' complex and the product. DFT converged one from it, but its descents didn't reach those minima.", "electronic_energy_of_the_potentials_saddle_over_the_free_reactants_kJ_mol": {"ωB97M-V": -59.2, "PW6B95-D3(BJ)": -78.0, "PBE0-D3(BJ)": -89.3, "r²SCAN-D4": -95.0, "range": "35.8 kJ/mol, 45% of their mean size", "signs": "agree"}}], "lowest_complexes_found": [{"what": "the reactants' complex", "enthalpy_over_the_free_reactants_at_298_K_kJ_mol": {"ωB97M-V": -51.4, "PW6B95-D3(BJ)": -68.0, "PBE0-D3(BJ)": -78.3, "r²SCAN-D4": -80.8, "range": "29.4 kJ/mol, 42% of their mean size", "signs": "agree"}, "entropy_at_298_K_J_mol_K": -129.5, "parting": ["Si–H 1.61 Å, order 0.55"], "forming": ["Si–Si 2.54 Å, order 0.53", "Si–H 1.77 Å, order 0.39"], "charge_on_the_first_reactants_atoms_e": 0.1}]}], "run_times": ["search over shapes, conformers and spins, with the learned potential OrbMol-v2, 3 runs (3 to 11 atoms): 13 to 16 s each on 4 vCPUs (Intel Xeon).", "ωB97X-D3(BJ) relaxations and vibrations, and single points in four functionals, in PySCF, 2 runs (3 to 8 atoms): 13 to 60 s each on 4 vCPUs (AMD EPYC).", "ωB97X-D3(BJ) relaxations and vibrations, and single points in four functionals, in PySCF (11 atoms): 131 s on 8 vCPUs (AMD EPYC).", "search for a reaction's path, with the learned potential OrbMol-v2, 2 runs (11 atoms): 178 to 323 s each on 16 vCPUs (AMD EPYC, Intel Xeon).", "ωB97X-D3(BJ) saddle search and vibrations, and single points in four functionals, in PySCF (11 atoms): 1,577 s on 8 vCPUs (Intel Xeon).", "ωB97X-D3(BJ) relaxation of a complex, its vibrations, and single points in four functionals, in PySCF (11 atoms): 191 s on 8 vCPUs (Intel Xeon).", "CCSD(T) in a triple-zeta basis, and MP2 in that and a quadruple-zeta one, in PySCF, 2 runs (3 to 8 atoms): 7 to 59 s each on 4 vCPUs (AMD EPYC).", "CCSD(T) in a triple-zeta basis, and MP2 in that and a quadruple-zeta one, in PySCF (11 atoms): 137 s on 8 vCPUs (AMD EPYC)."]}